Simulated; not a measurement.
{"formula": "Ag14AlSi", "space_group": "Amm2", "property": "plasma frequency and Fermi velocity", "method": {"name": "r²SCAN", "program": "The DFT code and BoltzTraP2 26.3.1", "known_error": "In our tests on 28 metals, its plasma frequencies missed the measured ones by 13% in the median and were mostly too high, most of all in the magnets Fe and FeSn, at 1.7 and 2.6 times the measured."}, "notes": ["BoltzTraP2 interpolated the bands from 2456 irreducible k-points. The sums over the Fermi surface are at 300 K, without spin–orbit coupling. The plasma frequency is Drude's, unscreened. All electrons are taken to have one mean free path λ, which isn't calculated. Correlations that make electrons heavier are left out."], "structure": {"cell": {"a": 9.377, "b": 5.787, "c": 10.023}, "sites": [["Ag", "2a", 0, 0, 0], ["Ag", "2a", 0, 0, 0.5], ["Ag", "4c", 0.2499, 0, 0.6694], ["Ag", "4c", 0.2499, 0, 0.1686], ["Ag", "4d", 0, 0.2499, 0.2516], ["Ag", "4e", 0.5, 0.2498, 0.5889], ["Ag", "8f", 0.2579, 0.2504, 0.4166], ["Al", "2b", 0.5, 0, 0.8344], ["Si", "2b", 0.5, 0, 0.3358]], "relaxed_in": "r²SCAN", "starting_structure": "a guess, made by putting other elements into a known structure and scaling its cell"}, "values": {"plasma_frequency_eV": 5.84, "rms_fermi_velocity_1e5_m_per_s": 8.79, "resistivity_times_mean_free_path_1e-16_ohm_m2": 13.9, "lowest_plasma_frequency_eV": 5.29, "highest_plasma_frequency_eV": 6.14, "resistivity_times_mean_free_path_along_best_axis_1e-16_ohm_m2": 12.6, "resistivity_times_mean_free_path_along_worst_axis_1e-16_ohm_m2": 15.9}, "ground_state": {"method": "r²SCAN", "program": "dft", "energy_above_hull_meV_per_atom": 67, "magnetic_order": "none"}, "notes_on_the_results": {"notes": ["The plasma frequency is 6.14 eV along a, 6.04 along b and 5.29 along c, with a root mean square of 5.84. On their own k-mesh, these sums have 0.29 states per eV and atom at the Fermi level.", "The resistivity times λ is 12.6 × 10⁻¹⁶ Ω m² along b, 13.6 along a and 15.9 along c, with a harmonic mean of 13.9."]}, "run_times": {"this_property": ["r²SCAN single point with band energies, 14 runs (16 atoms, 180 k-points): from 15 s (bands at 60 k-points) to 2.8 min (bands at 320 k-points) on 16 vCPUs, summing to 22 min.", "BoltzTraP2, band interpolation and Boltzmann transport, 5 runs (16 atoms, 5 bands): from 6 s (60 irreducible k-points) to 38 s (2,456 irreducible k-points) on 4 vCPUs (AMD EPYC), summing to 79 s.", "Together these used 6.0 vCPU-hours."]}}